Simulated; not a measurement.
{"formula": "Ba3Sr2Ti5O15", "space_group": "C2/m", "property": "relaxed structure and ground state", "method": {"name": "rVV10", "program": "VASP 6.6.1", "in_general": "The crystal is relaxed with density functional theory in VASP, a plane-wave PAW code, using rVV10, a nonlocal van der Waals functional, with spin. DFT starts from a learned potential's guess (PET-MAD or PET-OMat) where that lies near the starting structure, and from the starting structure too where the guess goes far. A few collinear magnetic orders are tried wherever a moment survives, and the relaxation keeps the starting symmetry unless such an order lowers it. All this is at 0 K, for perfectly ordered crystals, without zero-point energy, spin–orbit coupling or a Hubbard U. VASP gives the energies, forces and stresses, and our own optimiser moves the atoms and the cell, with the stress corrected for the finite cutoff.", "caveats": ["The real crystal has Ba and Sr at random. This is an ordered model of it, in a supercell of five formula units, which isn't cubic."]}, "values": {"volume_Å3_per_atom": 12.8, "density_g_per_cm3": 5.54, "formation_energy_eV_per_atom": -3.358, "band_gap_eV": 1.76, "least_direct_gap_eV": 1.88, "magnetic_order": "none"}, "structure": {"cell": {"a": 16.957, "b": 5.658, "c": 6.93, "beta": 105.79}, "sites": [["Ba", "2a", 0, 0, 0], ["Ba", "4i", 0.4001, 0, 0.6014], ["Sr", "4i", 0.1997, 0, 0.8008], ["Ti", "2c", 0, 0, 0.5], ["Ti", "4i", 0.2011, 0, 0.3], ["Ti", "4i", 0.3978, 0, 0.0994], ["O", "2b", 0, 0.5, 0], ["O", "4f", 0.25, 0.25, 0.5], ["O", "4i", 0.1006, 0, 0.3993], ["O", "4i", 0.2994, 0, 0.1991], ["O", "8j", 0.0522, 0.2475, 0.7002], ["O", "8j", 0.1532, 0.2504, 0.0971]], "relaxed_in": "rVV10", "starting_structure": "a guess, made by putting Sr on some of the Ba sites of a supercell of BaTiO3", "before_relaxation": {"space_group": "C2/m", "cell": {"a": 16.793, "b": 5.598, "c": 6.856, "beta": 105.79}, "sites": [["Ba", "2a", 0, 0, 0], ["Ba", "4i", 0.4, 0, 0.6], ["Sr", "4i", 0.2, 0, 0.8], ["Ti", "2c", 0, 0, 0.5], ["Ti", "4i", 0.2, 0, 0.3], ["Ti", "4i", 0.4, 0, 0.1], ["O", "2b", 0, 0.5, 0], ["O", "4f", 0.25, 0.25, 0.5], ["O", "4i", 0.1, 0, 0.4], ["O", "4i", 0.3, 0, 0.2], ["O", "8j", 0.05, 0.25, 0.7], ["O", "8j", 0.15, 0.25, 0.1]]}}, "notes_on_the_results": {"notes": ["Relaxed Ba₃Sr₂Ti₅O₁₅: space group C2/m, 25 atoms in the primitive cell, 12.80 Å³ per atom, 5.54 g/cm³", "Neighbours: Ba1 and Ba2 have 12 O at 2.82 to 2.87 Å [BaO₁₂ cuboctahedron]. Sr has 12 O at 2.78 to 2.84 Å [SrO₁₂ cuboctahedron]. Ti1, Ti2 and Ti3 have 6 O at 1.97 to 2.03 Å [TiO₆ octahedron]. O1 has 2 Ti at 2.03 Å (180° apart) and 4 Ba (2 at 2.82 and 2 at 2.83 Å). O2 and O6 have 2 Ti at 1.99 to 2.01 Å (178 to 180° apart), 2 Ba at 2.83 to 2.87 Å and 2 Sr at 2.78 to 2.84 Å. O3 and O5 have 2 Ti at 2.00 to 2.01 Å (179 to 180° apart), 3 Ba at 2.82 to 2.86 Å and 1 Sr at 2.78 to 2.83 Å. O4 has 2 Ti at 1.97 and 1.98 Å (180° apart), 3 Sr (1 at 2.82 and 2 at 2.83 Å) and 1 Ba at 2.85 Å. The shortest Sr–Ti distance is 3.43 Å, Ba–Ti 3.45 Å, Ti–Ti 3.95 Å, Ba–Sr 3.99 Å, Ba–Ba 3.99 Å and Sr–Sr 4.00 Å.", "Formation energy: −3.358 eV per atom, from bcc Ba (space group Im-3m), fcc Sr (space group Fm-3m), hcp Ti (space group P6_3/mmc) and O₂ molecules.", "Magnetism: no moments survive from a start with parallel spins.", "Band gap (rVV10): 1.76 eV, indirect, from the zone-boundary point k = (1, 0, −0.5) to Γ. The least direct gap is 1.88 eV, at a point near k = (0.1, 0.06, 0.11). Here k is in the reciprocal axes of the conventional cell."]}, "run_times": {"this_calculation": ["The learned potential PET-MAD, first guess at the structure, which DFT may not use (25 atoms): 16 s on 4 vCPUs (AMD EPYC).", "VASP, rVV10 single point, 2 runs (25 atoms): 90 s (16 k-points, spin-polarised, light settings) and 2.9 min (72 k-points) on 32 vCPUs.", "The learned potential PET-OMat, finite-difference Hessian to precondition DFT's relaxation (25 atoms): 10 s on 4 vCPUs (Intel Xeon).", "VASP, rVV10 relaxation (25 atoms, 16 k-points, 3 steps): 3.0 min on 32 vCPUs (Intel Xeon).", "VASP, rVV10 single point with band energies (25 atoms, 36 k-points, bands at 201 k-points): 12 min on 32 vCPUs (AMD EPYC).", "Together these used 10 vCPU-hours."]}}